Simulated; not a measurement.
{"property": "nucleation of a metal on a surface: a small cluster, flat against heaped", "metal": "Sn", "atoms": 3, "substrate": "Ru(0001)", "series": ["Sn clusters on Ru(0001), by the number of atoms", "Clusters of 3 atoms on Ru(0001), by the metal", "Clusters of 3 Sn atoms, by the substrate"], "slab": "The slab was cut from the bulk crystal, and its lowest 32 atoms are held. Its cell has 64 atoms.", "method": "Plane-wave PAW DFT, with a dipole correction, a 3×3 k-mesh and 0.15 eV of Gaussian smearing, from which the energies are extrapolated to none. r²SCAN+rVV10 (cutoff 450 eV) chose the structures. RPBE (420 eV) and PBEsol (420 eV) relaxed those again wherever they give a value, with no wider search. Each of these has its own lattice constant, with r²SCAN+rVV10's c/a. In the DFT code each final energy had a search for lower electronic states with collinear spins, which doesn't try every magnetic order. There is no spin–orbit, zero-point or thermal term, and no vibrations were calculated. The free atom is in each method's lowest state, which needn't be the real atom's.", "search": "The learned potentials PET-MAD-S v1.6.0 and PET-OMat-S v1.0.0 (with D3) relaxed 200 random, grown and altered starts, and any that split or came within 4.3 Å of its periodic image was dropped. r²SCAN+rVV10 at 450 eV on a 2×2 k-mesh shifted off Γ began to relax 10 of their low structures, and went on with 5, of which 3 had the full settings. A potential also chose some of the relaxations' steps, but every structure here ends on DFT's own forces (at most 0.06 eV/Å, or 0.08 in the other relaxed methods).", "definitions": "A cluster is heaped if an atom sits on top of others, or stands over 1.2 Å above one and clearly further from the slab, so an upright one counts. Any other is called flat, and can be tilted, puckered or even three-dimensional. Either may be a saddle. One under which a bond of the slab has parted counts apart, as reacted. Reactions, alloying and defects weren't searched for. But for their difference, the energies are of the lower of flat and heaped, and a positive binding is a gain.", "known_errors": "This method missed our own marks against measurements. In r²SCAN+rVV10, dimers' binding on metals had a median error of 47% (0.09 eV; always guessing the measured median gives 34%), too strong in 6 of 14, with the right sign in 10 of 11 changes over 0.1 eV. Lone atoms' binding, nearly all on metals, had a median error of 26% (0.53 eV; always guessing the measured median gives 15%), too strong in 21 of 26, with the right sign in 48 of 62 changes over 0.1 eV. Whether the flat cluster of six is the lower gave the observed wetting in 50 of 59 pairs, and wrongly said 'wets' in 9 and 'does not wet' in 0, while guessing that metals alone are wetted gets 50. No nitride, silica or passivated face was among these. A search of twice the effort from another seed, on 25 random pairs of this sort, ended over 0.1 eV lower for 8 of 129 structures and as much higher for 1 (by at most 1.2 eV, or 11% of that one's binding against free atoms). It found 6 forms that the first hadn't, and missed 3. With a denser mesh (and a metal one layer thicker) or a wider sheet, the binding per atom of 12 clusters of four against free atoms moved by at most 0.09 eV (2%). Heaped less flat moved by at most 0.11 eV (10% of its mean size), but for one case whose new search missed the lowest heap, by 2.0 eV.", "doubts": ["Some of these results are doubtful; see the notes after them."], "energies_eV": {"binding per atom, against lone adatoms": {"r²SCAN+rVV10": 0.14, "RPBE": 0.12, "PBEsol": 0.17}, "binding of the last atom, against a lone adatom": {"r²SCAN+rVV10": 0.26, "RPBE": 0.22, "PBEsol": 0.32}, "binding per atom, against free atoms": {"r²SCAN+rVV10": 4.84, "RPBE": 3.99, "PBEsol": 4.95}}, "agreement_on_the_sign": {"binding per atom, against lone adatoms": "all 3 methods agree"}, "forms_not_found": {"heaped": "Of the heaped structures that r²SCAN+rVV10 followed, 2 became flat."}, "structures_in_r²SCAN+rVV10": {"surface_cell_ang": [[10.79, 0.0], [5.39, 9.34]], "flat": {"shape": "planar", "raised_atoms": 0, "distances_between_neighbours_ang": [3.13, 3.13, 3.13], "each_atom's_nearest_in_the_slab_ang": ["Ru 2.66, Ru 2.82, Ru 2.82", "Ru 2.66, Ru 2.81, Ru 2.82", "Ru 2.66, Ru 2.81, Ru 2.82"], "heights_over_the_clean_slab's_highest_atom_but_H_ang": [2.29, 2.29, 2.29], "largest_move_of_a_slab_atom_but_H_ang": 0.06, "bader_charge_e": 0.84, "atoms'_Hirshfeld_moments_muB": [0.0, 0.0, 0.0], "moment_of_the_cell_muB": 0.0, "work_function_eV": 4.85, "binding_within_the_cluster_lifted_off_and_frozen_eV": 5.13, "binding_of_that_frozen_cluster_to_the_slab_eV": 9.39, "distance_to_its_periodic_image_ang": 7.7, "atoms_from_its_middle_ang": ["Sn 1.56 -0.91 0.00", "Sn 0.00 1.81 0.00", "Sn -1.57 -0.90 0.00"], "nearest_slab_atoms_ang": ["Ru -2.74 -1.58 -2.28", "Ru 0.00 3.17 -2.28", "Ru 2.74 -1.58 -2.28", "Ru 1.37 0.79 -2.24", "Ru -1.37 0.79 -2.24", "Ru 0.00 -1.59 -2.24"]}}, "lone_adatom": {"binding_against_the_free_atom_eV": {"r²SCAN+rVV10": 4.7, "RPBE": 3.87, "PBEsol": 4.78}, "in_r²SCAN+rVV10": {"each_atom's_nearest_in_the_slab_ang": ["Ru 2.69, Ru 2.69, Ru 2.69"], "heights_over_the_clean_slab's_highest_atom_but_H_ang": [2.14], "largest_move_of_a_slab_atom_but_H_ang": 0.1, "bader_charge_e": 0.36, "atoms'_Hirshfeld_moments_muB": [0.0], "moment_of_the_cell_muB": 0.0, "work_function_eV": 4.97}}, "free_atom's_unpaired_electrons": {"r²SCAN+rVV10": 2.0, "RPBE": 2.0, "PBEsol": 2.0}, "clean_slab_in_r²SCAN+rVV10": {"work_function_eV": 5.15}, "other_runs": "Those of the lone adatom, the clean slab and the other references are in this pair's record of two atoms, and each smaller cluster's in its own.", "notes_on_the_results": {"doubts": ["The program questioned the state or energy of the flat cluster in r²SCAN+rVV10 (unconfirmed_nonmagnetic_state) and the free atom in PBEsol (fractionally_occupied_shell)."]}, "run_times": ["search for a cluster's structures on the learned potential PET-MAD-S v1.6.0 (67 atoms): 332 s on 8 vCPUs (Intel Xeon).", "search for a cluster's structures on the learned potential PET-OMat-S v1.0.0 (67 atoms): 239 s on 8 vCPUs (Intel Xeon).", "r²SCAN+rVV10 points of a first look at a cluster (first steps chosen on PET-MAD-S v1.6.0, corrected to them), in the DFT code, 7 runs (67 atoms): 96 to 157 s each on 8 vCPUs (AMD EPYC 9755, Intel Xeon).", "r²SCAN+rVV10 points of a first look at a cluster (first steps chosen on PET-OMat-S v1.0.0, corrected to them), in the DFT code, 3 runs (67 atoms): 70 to 99 s each on 8 vCPUs (AMD EPYC, Intel Xeon).", "r²SCAN+rVV10 points that relax a cluster (first steps chosen on PET-MAD-S v1.6.0, corrected to them), in the DFT code (67 atoms): 483 s on 8 vCPUs (Intel Xeon).", "r²SCAN+rVV10 points that relax a cluster, with the search for lower states (first steps chosen on PET-MAD-S v1.6.0, corrected to them), in the DFT code, 2 runs (67 atoms): 1,693 to 2,403 s each on 16 vCPUs (Intel Xeon).", "r²SCAN+rVV10 points that relax a cluster, with the search for lower states (first steps chosen on PET-OMat-S v1.0.0, corrected to them), in the DFT code (67 atoms): 1,327 s on 16 vCPUs (AMD EPYC).", "RPBE points that relax a cluster, with the search for lower states (first steps chosen on PET-MAD-S v1.6.0, corrected to them), in the DFT code (67 atoms): 346 s on 16 vCPUs (Intel Xeon 6975P-C).", "PBEsol points that relax a cluster, with the search for lower states (first steps chosen on PET-MAD-S v1.6.0, corrected to them), in the DFT code (67 atoms): 301 s on 16 vCPUs (Intel Xeon).", "r²SCAN+rVV10 single points of a cluster lifted off its slab, with the search for lower states, in the DFT code (3 atoms): 90 s on 8 vCPUs (AMD EPYC 9755)."]}